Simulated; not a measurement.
{"series": "Adsorption of ZrCl4 on monoclinic HfO₂(-111), beyond DFT", "what_changes": "how the surface is ended", "about": "These values are gathered from the members' own records, and the series may have further members that aren't given here. A pair of members is compared in the methods that have both. The methods disagree on it if two put it in opposite orders, each by more than any stated margin, and it's otherwise too close to tell if one is within that margin. Signs are counted likewise. A percentage is null where the mean size is within the margin. Agreement between methods doesn't show that they're right.", "quantities": [{"quantity": "adsorption energy, in eV", "methods_and_checks": ["Plane-wave PAW DFT, with one adsorbate in a periodic slab's cell. A learned potential proposed the poses, r²SCAN+rVV10 relaxed the best, and the other functionals took its lowest structure, which they relaxed again on metals and left as it was elsewhere, so another form may be lower in them. Each value is for the lowest structure found in which the adsorbate stays whole, counted from the clean slab and the free adsorbate, and is negative for binding. A member that reacted in every start, or in effect in its lowest structure, is missing. Reactions weren't searched for and no barrier was calculated, so a member with no remark on a lower product may be only metastable too. Members can also differ in their cell, as each one's coverage shows, and unlike surfaces in their slab's thickness and in how fully they're ended. The methods beyond DFT are single points on r²SCAN+rVV10's structures. The RPA takes the whole slab and PBEsol's orbitals, and rSE adds renormalised single excitations. A CCSD(T)-corrected value is RPA+rSE's on the slab, or failing that r²SCAN+rVV10's, plus CCSD(T)'s difference from it on a capped cluster."], "members": [{"member": "bare monoclinic HfO₂(-111)", "note": "0.8 per nm²; Zr bonded to the surface's O at 1.99 Å, with 1 Zr–Cl bond much stretched; in r²SCAN+rVV10 its class is unchecked against measurements; its own record has a doubt; in RPA+rSE its class is unchecked against measurements", "RPA+rSE": -3.6, "RPA": -3.28, "r²SCAN+rVV10": -3.5, "rev-vdW-DF2": -2.93, "RPBE-D3": -2.52, "HSE06-D3": -3.76, "ωB97M-V": -3.78}, {"member": "fluorinated monoclinic HfO₂(-111), with 18.3 F per nm²", "note": "0.8 per nm²; Cl bonded to the surface's Hf at 2.49 Å, with 1 Zr–Cl bond much stretched, with 1 Hf–F bond of the slab opened; counted from a metastable form of the clean slab; in r²SCAN+rVV10 its class is unchecked against measurements; its own record has a doubt; in RPA+rSE its class is unchecked against measurements", "RPA+rSE": -1.15, "RPA": -0.91, "r²SCAN+rVV10": -1.06, "rev-vdW-DF2": -0.66, "RPBE-D3": -0.3, "HSE06-D3": -1.15, "ωB97M-V": -1.17}, {"member": "hydroxylated monoclinic HfO₂(-111), with 2.3 terminal OH and 2.3 bridging OH per nm²", "note": "0.8 per nm²; Zr bonded to the surface's O at 1.98 Å, with 1 O–H bond of the slab opened; the search also met a lower product of a reaction, at -3.13 eV in r²SCAN+rVV10; in r²SCAN+rVV10 its class is unchecked against measurements; in RPA+rSE its class is unchecked against measurements", "RPA+rSE": -3.14, "RPA": -2.78, "r²SCAN+rVV10": -3.03, "rev-vdW-DF2": -2.49, "RPBE-D3": -2.01, "HSE06-D3": -3.27, "ωB97M-V": -3.22}], "agreement": {"margin": 0.05, "all methods": {"on_each_member's_sign": {"agree": 3, "disagree": 0}, "on_each_pair's_order": {"agree": 3, "disagree": 0}}, "RPA against RPA+rSE": {"on_each_member's_sign": {"agree": 3, "disagree": 0}, "on_each_pair's_order": {"agree": 3, "disagree": 0}, "mean_difference": 0.307, "mean_absolute_difference_as_percent_of_the_mean_size": 11.7, "mean_absolute_difference_in_changes_between_members_as_percent_of_their_mean_size": 4.9}, "r²SCAN+rVV10 against RPA+rSE": {"on_each_member's_sign": {"agree": 3, "disagree": 0}, "on_each_pair's_order": {"agree": 3, "disagree": 0}, "mean_difference": 0.1, "mean_absolute_difference_as_percent_of_the_mean_size": 3.8, "mean_absolute_difference_in_changes_between_members_as_percent_of_their_mean_size": 0.8}, "rev-vdW-DF2 against RPA+rSE": {"on_each_member's_sign": {"agree": 3, "disagree": 0}, "on_each_pair's_order": {"agree": 3, "disagree": 0}, "mean_difference": 0.603, "mean_absolute_difference_as_percent_of_the_mean_size": 22.9, "mean_absolute_difference_in_changes_between_members_as_percent_of_their_mean_size": 7.3}, "RPBE-D3 against RPA+rSE": {"on_each_member's_sign": {"agree": 3, "disagree": 0}, "on_each_pair's_order": {"agree": 3, "disagree": 0}, "mean_difference": 1.02, "mean_absolute_difference_as_percent_of_the_mean_size": 38.8, "mean_absolute_difference_in_changes_between_members_as_percent_of_their_mean_size": 11.4}, "HSE06-D3 against RPA+rSE": {"on_each_member's_sign": {"agree": 3, "disagree": 0}, "on_each_pair's_order": {"agree": 3, "disagree": 0}, "mean_difference": -0.0967, "mean_absolute_difference_as_percent_of_the_mean_size": 3.7, "mean_absolute_difference_in_changes_between_members_as_percent_of_their_mean_size": 6.5}, "ωB97M-V against RPA+rSE": {"on_each_member's_sign": {"agree": 3, "disagree": 0}, "on_each_pair's_order": {"agree": 3, "disagree": 0}, "mean_difference": -0.0933, "mean_absolute_difference_as_percent_of_the_mean_size": 3.5, "mean_absolute_difference_in_changes_between_members_as_percent_of_their_mean_size": 6.5}}}]}